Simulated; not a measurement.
{"material": "P4/nmm HfSiS(001) on Fm-3m HfO₂(110)", "family": "metals on semiconductors and insulators", "design": {"substrate": "HfO2 Fm-3m", "film": "HfSiS", "fit": 1}, "method": "One abrupt interface between two stoichiometric slabs in vacuum, at 0 K, with the film strained to the substrate. Indices are on the axes of each space group's standard setting. Each crystal was relaxed beforehand in r²SCAN+rVV10 in VASP. The learned potential PET-MAD ranked its faces and endings, and with D3 chose the arrangement, and but for magnetic metals and some other magnets set the film's thinning and inner displacements and each slab's far face, which DFT holds as they are. r²SCAN+rVV10 in our DFT code (PAW, 480 eV, dipole correction) relaxed up to 6 Å on each side of the interface, and the same atoms of each slab alone, for up to three pairs of endings. The values are those of the pair with the highest work of separation less the cost of its two cuts, which is the potential's less what the bare slabs gain in DFT. Band edges are those of the unstrained bulk crystals in HSE06, plus any spin–orbit shift from r²SCAN in VASP, lined up by the atoms' potentials in each slab's middle, and followed to the interface along any field there.", "check_against_measurements": {"summary": "The barriers were compared with published measurements on 249 pairs, whatever face was measured and with a pair's two barriers related by its measured gap, and were 0.45 eV off for electrons and 0.53 for holes (root mean square), with the largest misses on wide gaps. Their differences between two substrates under one metal beat predicting none, though for electrons only narrowly without the gaps of over 5 eV, but those between two metals on one substrate didn't: they were 0.44 eV off against 0.38, though 70% of those measured at 0.2 eV or more had the right sign. The works were compared with those of 62 pairs, mostly from liquid drops on ceramics or glass and then raised by 28% (the median by which the solid metals' calculated surface energies exceed their liquids' measured surface tensions), and were 0.76 J/m² too high on average, most of all on nitrides, SiC and diamond, and their differences were worse than predicting none (1.04 against 0.54 J/m²). The dipole is unchecked. Where two metals' barriers were calculated to differ by 0.65 eV or more, the measured difference was typically a third of that, so a ranking of metals is the calculation's, and may not hold in real contacts. The 25 electron barriers that were calculated at 0.6 eV or less, with 1.5 eV or more for holes, were 0.5 eV too low on average. About a fifth of the library was added after this comparison: most of its magnets, ordered alloys and semimetals, every crystal of over 24 atoms, and those with Pr, Nd or a noble gas. Eleven electron barriers with those metals, seven of them Cr's, were then 0.77 eV off, or 0.43 without Cr on BN, which was 2.2 eV too low. Three more were stopped unfinished.", "properties": {"electron barrier": {"bar": "missed, with an error in a change of substrate of 0.63 eV, against a bar of 0.40 and 1.31 for predicting no change", "least_change_taken_as_resolved": "0.65 eV"}, "hole barrier": {"bar": "missed, with an error in a change of substrate of 0.80 eV, against a bar of 0.40 and 1.71 for predicting no change", "least_change_taken_as_resolved": "0.8 eV"}}, "failed": {"a barrier's change between two metals on one substrate": "an error of 0.44 eV, against a bar of 0.40 and 0.38 for predicting no change", "work of separation": "an error in a change of 1.04 J/m², against a bar of 0.45 and 0.54 for predicting no change"}}, "known_limit": "Against measurements of liquid metals on crystals with a gap, this method's works of separation did worse than predicting no change. They are those of ideal, clean faces, and can be many times the measured ones, above all on diamond, SiC and nitrides. Our DFT code often warns that a k-mesh, which is shifted off Γ, lacks the crystal's symmetry. For 107 bulk crystals with that warning, the HSE06 gaps were within 0.1 eV of VASP's. Its effect on the slabs is untested.", "warnings": ["Nothing tests how far the two crystals would react in time, or whether this interface could be grown. Other faces, endings or oxygen contents can give very different values."], "caution": "Some of these results are doubtful; see the notes after them.", "substrate": {"formula": "HfO2", "space_group": "Fm-3m", "lattice_lengths_A": [5.038, 5.038, 5.038], "face": "(110)", "cells_in_the_ending": 1, "outer_planes_before_relaxing": "HfO₂, HfO₂ at 1.8 Å", "on_the_relaxed_bare_face": "each element's outermost atom lies at a depth of 0.0 Å for O and 0.3 Å for Hf", "hse06_gap_eV": 5.43, "r2scan_rvv10_gap_without_spin_orbit_coupling_eV": 4.29, "spin_orbit_coupling_included": true, "bare_ionisation_energy_eV": 6.61, "bare_electron_affinity_eV": 1.17}, "film": {"formula": "HfSiS", "space_group": "P4/nmm", "lattice_lengths_A": [3.515, 3.515, 7.999], "face": "(001)", "cells_in_the_ending": 1, "outer_planes_before_relaxing": "S, Hf at 0.9 Å", "on_the_relaxed_bare_face": "each element's outermost atom lies at a depth of 0.0 Å for S, 1.0 Å for Hf and 3.1 Å for Si", "note": "The lattice lengths are the unstrained crystal's, and the bare levels the strained film's.", "bare_work_function_eV": 4.68}, "fit": "3 cells of HfSiS(001) on 2 of HfO₂(110), with [100] along [1-10], in 35.9 Å² and 102 atoms; the film is strained by +1.4% and −4.4% in the plane and +1.6% along its normal", "values": {"electron_barrier_eV": 3.39, "hole_barrier_eV": 2.04, "work_of_separation_J_per_m2": 0.87, "shortest_distance_across_A": 2.72, "interface_dipole_eV": 0.12}, "standard_errors": {}, "definitions": {"electron_barrier_eV": "The substrate's conduction edge less the Fermi level.", "hole_barrier_eV": "The Fermi level less the substrate's valence edge.", "work_of_separation_J_per_m2": "The energy to part the interface into two relaxed slabs, with the film still strained.", "shortest_distance_across_A": "The shortest distance between an atom of the substrate and one of the film.", "interface_dipole_eV": "How far joining raises the film's levels against the substrate's, from where a common vacuum level puts them."}, "search": ["the learned potential PET-MAD, with D3's dispersion, relaxed 32 placings, and has a work of separation of 0.98 J/m² for this one", "HfO₂ ends, before relaxing and in one cell of its face, in HfO₂, HfO₂ at 1.8 Å", "HfSiS ends, before relaxing and in one cell of its face, in S, Hf at 0.9 Å"], "other_endings": [], "bonding": "shortest distance across 2.72 Å (S–Hf, the film's atom first); contacts within 1.17 times their covalent radii and 0.7 Å of both atoms' shortest: S–Hf 5.6 per nm² at 2.72 Å", "structure": {"cell_A": [[3.562, 0.0, 0.0], [0.0, 10.076, 0.0], [0.0, 0.0, 48.0]], "symbols": "Hf O O Hf O O Hf O O Hf O O Hf O O Hf O O Hf O O Hf O O Hf O O Hf O O Hf O O Hf O O Hf O O Hf O O Hf O O Hf O O Hf O O Hf O O Hf O O Hf O O Hf O O Hf O O S Hf Si Si Hf S S Hf Si Si Hf S S Hf Si Si Hf S S Hf Si Si Hf S S Hf Si Si Hf S S Hf Si Si Hf S", "substrate_atoms": 66, "positions_from_the_learned_potential_A": [[0.0, 10.07, 6.92], [1.78, 1.21, 6.67], [1.78, 3.82, 6.67], [1.78, 2.52, 8.32], [0.0, 3.76, 8.49], [0.0, 1.26, 8.49], [3.56, 0.0, 10.35], [1.78, 1.26, 10.27], [1.78, 3.78, 10.27], [1.78, 2.52, 12.06], [0.0, 3.78, 12.06], [3.56, 1.26, 12.06], [0.0, 0.0, 13.84], [1.78, 1.26, 13.84], [1.78, 3.78, 13.84], [1.78, 2.52, 15.62], [0.0, 3.78, 15.62], [0.0, 1.26, 15.62], [0.0, 0.0, 17.4], [1.78, 1.26, 17.4], [1.78, 3.78, 17.4], [1.78, 2.52, 19.18], [0.0, 3.78, 19.18], [0.0, 1.26, 19.18], [3.56, 10.05, 20.87], [1.78, 1.0, 20.93], [1.78, 3.51, 21.07], [1.78, 2.77, 23.13], [3.56, 4.1, 22.84], [3.56, 1.62, 22.92], [0.0, 0.21, 24.41], [1.78, 1.37, 24.8], [1.78, 4.04, 24.73], [0.0, 5.03, 6.92], [1.78, 6.25, 6.67], [1.78, 8.86, 6.67], [1.78, 7.55, 8.32], [0.0, 8.8, 8.49], [0.0, 6.3, 8.49], [3.56, 5.04, 10.35], [1.78, 6.3, 10.27], [1.78, 8.82, 10.27], [1.78, 7.56, 12.06], [0.0, 8.82, 12.06], [3.56, 6.3, 12.06], [0.0, 5.04, 13.84], [1.78, 6.3, 13.84], [1.78, 8.82, 13.84], [1.78, 7.56, 15.62], [0.0, 8.82, 15.62], [0.0, 6.3, 15.62], [0.0, 5.04, 17.4], [1.78, 6.3, 17.4], [1.78, 8.82, 17.4], [1.78, 7.56, 19.18], [0.0, 8.82, 19.18], [0.0, 6.3, 19.18], [3.56, 5.0, 20.91], [1.78, 6.03, 20.92], [1.78, 8.57, 20.99], [1.78, 7.79, 22.94], [0.0, 9.14, 22.75], [0.0, 6.64, 22.76], [3.56, 5.37, 24.39], [1.78, 6.47, 24.57], [1.78, 9.03, 24.54], [1.78, 7.77, 41.33], [3.56, 6.09, 40.33], [3.56, 7.77, 38.19], [1.78, 6.09, 38.21], [1.78, 7.77, 36.06], [3.56, 6.09, 35.14], [1.78, 7.77, 33.17], [3.56, 6.09, 32.25], [3.56, 7.77, 30.09], [1.78, 6.09, 30.12], [1.78, 7.77, 27.98], [3.56, 6.06, 27.05], [1.78, 4.41, 41.33], [3.56, 2.73, 40.33], [3.56, 4.41, 38.19], [1.78, 2.73, 38.21], [1.78, 4.41, 36.06], [3.56, 2.73, 35.14], [1.78, 4.41, 33.17], [3.56, 2.73, 32.25], [3.56, 4.41, 30.11], [1.78, 2.73, 30.14], [1.78, 4.37, 27.99], [3.56, 2.74, 27.02], [1.78, 1.05, 41.33], [3.56, 9.45, 40.33], [3.56, 1.05, 38.19], [1.78, 9.45, 38.21], [1.78, 1.05, 36.06], [3.56, 9.45, 35.14], [1.78, 1.05, 33.17], [3.56, 9.45, 32.25], [3.56, 1.06, 30.11], [1.78, 9.46, 30.12], [1.78, 1.09, 27.98], [3.56, 9.48, 27.04]], "relaxed_positions_A": [[0.0, 10.07, 6.92], [1.78, 1.21, 6.67], [1.78, 3.82, 6.67], [1.78, 2.52, 8.32], [0.0, 3.76, 8.49], [0.0, 1.26, 8.49], [3.56, 0.0, 10.35], [1.78, 1.26, 10.27], [1.78, 3.78, 10.27], [1.78, 2.52, 12.06], [0.0, 3.78, 12.06], [3.56, 1.26, 12.06], [0.0, 0.0, 13.84], [1.78, 1.26, 13.84], [1.78, 3.78, 13.84], [1.78, 2.52, 15.62], [0.0, 3.78, 15.62], [0.0, 1.26, 15.62], [0.0, 0.0, 17.4], [1.78, 1.26, 17.4], [1.78, 3.78, 17.4], [1.78, 2.52, 19.18], [0.0, 3.78, 19.18], [0.0, 1.26, 19.18], [3.56, 10.06, 20.87], [1.78, 1.0, 20.94], [1.78, 3.51, 21.08], [1.78, 2.76, 23.15], [3.56, 4.08, 22.86], [3.56, 1.61, 22.92], [0.0, 0.2, 24.4], [1.78, 1.37, 24.82], [1.78, 4.06, 24.75], [0.0, 5.03, 6.92], [1.78, 6.25, 6.67], [1.78, 8.86, 6.67], [1.78, 7.55, 8.32], [0.0, 8.8, 8.49], [0.0, 6.3, 8.49], [3.56, 5.04, 10.35], [1.78, 6.3, 10.27], [1.78, 8.82, 10.27], [1.78, 7.56, 12.06], [0.0, 8.82, 12.06], [3.56, 6.3, 12.06], [0.0, 5.04, 13.84], [1.78, 6.3, 13.84], [1.78, 8.82, 13.84], [1.78, 7.56, 15.62], [0.0, 8.82, 15.62], [0.0, 6.3, 15.62], [0.0, 5.04, 17.4], [1.78, 6.3, 17.4], [1.78, 8.82, 17.4], [1.78, 7.56, 19.18], [0.0, 8.82, 19.18], [0.0, 6.3, 19.18], [3.56, 5.0, 20.92], [1.78, 6.03, 20.92], [1.78, 8.58, 20.97], [1.78, 7.78, 22.91], [0.0, 9.12, 22.75], [0.0, 6.62, 22.73], [3.56, 5.38, 24.38], [1.78, 6.48, 24.55], [1.78, 9.03, 24.52], [1.78, 7.78, 41.3], [3.56, 6.1, 40.29], [3.56, 7.78, 38.15], [1.78, 6.1, 38.18], [1.78, 7.78, 36.02], [3.56, 6.1, 35.11], [1.78, 7.78, 33.13], [3.56, 6.1, 32.22], [3.56, 7.78, 30.04], [1.78, 6.1, 30.07], [1.78, 7.78, 27.92], [3.56, 6.08, 27.01], [1.78, 4.42, 41.3], [3.56, 2.74, 40.29], [3.56, 4.42, 38.15], [1.78, 2.74, 38.18], [1.78, 4.42, 36.02], [3.56, 2.74, 35.11], [1.78, 4.42, 33.13], [3.56, 2.74, 32.22], [3.56, 4.42, 30.06], [1.78, 2.74, 30.08], [1.78, 4.38, 27.92], [3.56, 2.75, 26.99], [1.78, 1.06, 41.3], [3.56, 9.46, 40.29], [3.56, 1.07, 38.15], [1.78, 9.46, 38.18], [1.78, 1.07, 36.02], [3.56, 9.46, 35.11], [1.78, 1.06, 33.13], [3.56, 9.46, 32.22], [3.56, 1.07, 30.05], [1.78, 9.47, 30.07], [1.78, 1.11, 27.9], [3.56, 9.48, 27.0]], "largest_force_eV_per_A": 0.062}, "notes_on_the_results": {"warnings": ["HfSiS has few states at its Fermi level, which its faces, strain or doping can therefore move, and it's calculated without spin–orbit coupling."]}, "run_times": ["structure search with the learned potential PET-MAD and D3 (102 atoms): 262 s on 16 vCPUs (AMD EPYC).", "r²SCAN+rVV10 potentials and edges of a bulk crystal in our DFT code (3 atoms): 7 s on 16 vCPUs (Intel Xeon).", "HSE06 band edges of a bulk crystal in our DFT code (3 atoms): 8 s on 16 vCPUs (Intel Xeon).", "r²SCAN+rVV10 relaxation of a slab in our DFT code, 3 runs (36 to 102 atoms): 64 to 1,517 s each on 16 vCPUs (Intel Xeon).", "r²SCAN+rVV10 single point of a slab in our DFT code (102 atoms): 402 s on 60 vCPUs (AMD EPYC).", "r²SCAN+rVV10 single point of a slab in our DFT code, 2 runs (36 to 66 atoms): 87 to 293 s each on 16 vCPUs (Intel Xeon)."]}